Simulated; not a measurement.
{"series": "Selective deposition: Mo(C₆H₆)₂ [bis(benzene)molybdenum] on a layer of AcOH [acetic acid] on each surface", "what_changes": "the surface", "about": "These values are gathered from the members' own records, and the series may have further members that aren't given here. A pair of members is compared in the methods that have both. The methods disagree on it if two put it in opposite orders, each by more than any stated margin, and it's otherwise too close to tell if one is within that margin. Signs are counted likewise. A percentage is null where the mean size is within the margin. Agreement between methods doesn't show that they're right.", "quantities": [{"quantity": "the whole precursor's adsorption energy on the full layer, in eV", "methods_and_checks": ["Plane-wave PAW DFT on slabs in the DFT code. Learned potentials proposed the structures, r²SCAN+rVV10 converged them, and any other method is a single point on those. Energies have no zero-point terms. Each member has the fastest of its searched reactions, by transition-state theory at 250 °C and 10 Pa, so the sort can change along the series. A product can fall back until its by-product leaves, or until a further step uses it up, which is assumed to take a second. An H atom that splits off an arriving molecule on a metal is assumed not to return. The layer is one packing in a small periodic cell, on an ideal slab, and a missing molecule repeats in every cell. A real layer has a range of gaps, and boundaries and dirt, and can spread aside to make room. A co-reactant can also change it, as by hydrolysing a silane's remaining ligands. So these numbers don't say whether a real film grows. No barrier in a layer has been checked against a measurement. Forty cases on layers were searched again, from another seed and with twice the effort. In r²SCAN+rVV10, 76 bound states moved by 0.06 eV on average (5% of the binding), and three were lower by 0.2 to 0.9 eV. 126 reactions' tops moved by 0.15 eV (13% of their mean distance from the gas's level): 12 were lower by 0.2 to 1.3 eV, and 14 higher by 0.2 to 1.0. So the fastest rate at 250 °C moved over a hundredfold on 17 of 75 faces. Both searches share their potentials and their rules for sites, and can miss the same path. These are calculated steps on ideal slabs, and no forecast of whether or where a film grows, even where the methods agree. A rule that we built on such steps called 22 of 50 published cases of selective deposition rightly (44%), where always saying “no selectivity” gets 25."], "members": [{"member": "amorphous SiO₂ with 4.1 OH per nm²", "r²SCAN+rVV10": -0.7, "rev-vdW-DF2": -0.63, "optB88-vdW": -0.9, "HSE06-D3(BJ)": -0.75}, {"member": "bare TiN(100)", "r²SCAN+rVV10": -0.59, "rev-vdW-DF2": -0.44, "optB88-vdW": -0.68}, {"member": "bare W(110)", "r²SCAN+rVV10": -0.45, "rev-vdW-DF2": -0.36, "optB88-vdW": -0.53}]}, {"quantity": "the energy of the fastest reaction's top on the full layer, from the reactants, in eV"}, {"quantity": "the whole precursor's adsorption energy on the layer with one molecule missing, in eV", "methods_and_checks": ["Plane-wave PAW DFT on slabs in the DFT code. Learned potentials proposed the structures, r²SCAN+rVV10 converged them, and any other method is a single point on those. Energies have no zero-point terms. Each member has the fastest of its searched reactions, by transition-state theory at 250 °C and 10 Pa, so the sort can change along the series. A product can fall back until its by-product leaves, or until a further step uses it up, which is assumed to take a second. An H atom that splits off an arriving molecule on a metal is assumed not to return. The layer is one packing in a small periodic cell, on an ideal slab, and a missing molecule repeats in every cell. A real layer has a range of gaps, and boundaries and dirt, and can spread aside to make room. A co-reactant can also change it, as by hydrolysing a silane's remaining ligands. So these numbers don't say whether a real film grows. No barrier in a layer has been checked against a measurement. Forty cases on layers were searched again, from another seed and with twice the effort. In r²SCAN+rVV10, 76 bound states moved by 0.06 eV on average (5% of the binding), and three were lower by 0.2 to 0.9 eV. 126 reactions' tops moved by 0.15 eV (13% of their mean distance from the gas's level): 12 were lower by 0.2 to 1.3 eV, and 14 higher by 0.2 to 1.0. So the fastest rate at 250 °C moved over a hundredfold on 17 of 75 faces. Both searches share their potentials and their rules for sites, and can miss the same path. These are calculated steps on ideal slabs, and no forecast of whether or where a film grows, even where the methods agree. A rule that we built on such steps called 22 of 50 published cases of selective deposition rightly (44%), where always saying “no selectivity” gets 25."], "members": [{"member": "amorphous SiO₂ with 4.1 OH per nm²", "r²SCAN+rVV10": -0.58, "rev-vdW-DF2": -0.5, "optB88-vdW": -0.79, "HSE06-D3(BJ)": -0.57}, {"member": "bare TiN(100)", "r²SCAN+rVV10": -1.08, "rev-vdW-DF2": -0.85, "optB88-vdW": -1.2}, {"member": "bare W(110)", "r²SCAN+rVV10": -0.4, "rev-vdW-DF2": -0.31, "optB88-vdW": -0.47}]}, {"quantity": "the energy of the fastest reaction's top on the layer with one molecule missing, from the reactants, in eV"}]}